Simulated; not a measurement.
{"series": "Competing phases: perovskite ATiO₃ with 3 La for A and 3 Al for Ti in 8 formula units, with its cations in a quasi-random order, stress-free", "what_changes": "A", "about": "These values are gathered from the members' own records, and the series may have further members that aren't given here. A pair of members is compared in the methods that have both. The methods disagree on it if two put it in opposite orders, each by more than any stated margin, and it's otherwise too close to tell if one is within that margin. Signs are counted likewise. A percentage is null where the mean size is within the margin. Agreement between methods doesn't show that they're right.", "quantities": [{"quantity": "its energy over the compounds into which it could split, in meV per formula unit", "methods_and_checks": ["DFT in VASP at 0 K, in small ordered cells, from structures that the learned potential PET-MAD proposed. Each functional has its own relaxations, but for HSE06, which is on the r²SCAN+rVV10 structures. For such cells it has no check against measurements. A doped cell is one arrangement in one shape of cell, either of which can decide the sign of a change."], "members": [{"member": "Ba", "note": "As the cell repeats, its added La and Al atoms form endless sheets of sites under 4 Å apart.", "r²SCAN+rVV10": 160.7, "PBEsol": 140.1, "LDA": 132.8, "HSE06": 158.4}, {"member": "Ca", "note": "As the cell repeats, its added La and Al atoms form endless sheets of sites under 4 Å apart. ", "r²SCAN+rVV10": 66.0, "PBEsol": 51.9, "LDA": 65.3, "HSE06": 51.4}, {"member": "Sr", "note": "As the cell repeats, its added La and Al atoms form endless sheets of sites under 4 Å apart.", "r²SCAN+rVV10": 46.5, "PBEsol": 34.0, "LDA": 29.0, "HSE06": 44.5}], "agreement": {"margin": 1.5, "all methods": {"on_each_member's_sign": {"agree": 3, "disagree": 0}, "on_each_pair's_order": {"agree": 3, "disagree": 0}}, "PBEsol against r²SCAN+rVV10": {"on_each_member's_sign": {"agree": 3, "disagree": 0}, "on_each_pair's_order": {"agree": 3, "disagree": 0}, "mean_difference": -15.7, "mean_absolute_difference_as_percent_of_the_mean_size": 17.3, "mean_absolute_difference_in_changes_between_members_as_percent_of_their_mean_size": 7.1}, "LDA against r²SCAN+rVV10": {"on_each_member's_sign": {"agree": 3, "disagree": 0}, "on_each_pair's_order": {"agree": 3, "disagree": 0}, "mean_difference": -15.4, "mean_absolute_difference_as_percent_of_the_mean_size": 16.9, "mean_absolute_difference_in_changes_between_members_as_percent_of_their_mean_size": 23.8}, "HSE06 against r²SCAN+rVV10": {"on_each_member's_sign": {"agree": 3, "disagree": 0}, "on_each_pair's_order": {"agree": 3, "disagree": 0}, "mean_difference": -6.3, "mean_absolute_difference_as_percent_of_the_mean_size": 6.9, "mean_absolute_difference_in_changes_between_members_as_percent_of_their_mean_size": 11.0}}}]}